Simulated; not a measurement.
{"material": "R-3c Al₂O₃(01-12) on P3₁21 GeO₂(10-11)", "family": "junctions of semiconductors and insulators", "design": {"substrate": "GeO2 P3_121", "film": "Al2O3", "fit": 1}, "method": "One abrupt interface between two stoichiometric slabs in vacuum, at 0 K, with the film strained to the substrate. Indices are on the axes of each space group's standard setting. Each crystal was relaxed beforehand in r²SCAN+rVV10 in VASP. The learned potential PET-MAD ranked its faces and endings, and with D3 chose the arrangement, and but for magnetic metals and some other magnets set the film's thinning and inner displacements and each slab's far face, which DFT holds as they are. r²SCAN+rVV10 in our DFT code (PAW, 480 eV, dipole correction) relaxed up to 6 Å on each side of the interface, and the same atoms of each slab alone, for up to three pairs of endings. The values are those of the pair with the highest work of separation less the cost of its two cuts, which is the potential's less what the bare slabs gain in DFT. That pair's bare substrate is then looked up in a table, made once beforehand, of the slabs that this library's calculations relaxed for the same cut of that face. The lowest in the same cell and on the same k-mesh is taken, unless one on another mesh, or in a smaller cell that tiles this one, is clearly lower. Any with more paired anions is passed over. The table's slab is run as it stands, in this cell and on this k-mesh, and here it's 0.44 J/m² lower than the search's own. So the work of separation, the substrate's bare levels and the dipole are that slab's. The bare film is the search's own, and may not be its lowest. The field that carries the joined cell's band edges to the interface is still fitted with the search's own slab. Band edges are those of the unstrained bulk crystals in HSE06, plus any spin–orbit shift, lined up by the atoms' potentials in each slab's middle, and followed to the interface along any field there. The spin–orbit shifts of GeO₂ are from r²SCAN in VASP. A bare slab's levels follow its field only until a band edge reaches the Fermi level, but the dipole follows it all the way, as the joined cell's levels do.", "check_against_measurements": {"summary": "The valence offsets were compared with published measurements on 103 pairs, whatever face was measured, and the conduction offsets on 40, many of them derived from measured gaps. They were 0.91 and 0.93 eV off (root mean square). Half of the valence offsets were within 0.38 eV, but 19 missed by over 1 eV, and the worst by 3.9 eV. Sorted afterwards, those with a face that is said to be made neutral by a partly filled plane, or with a warning of a field, did no better than predicting no change, and those with a gap of over 6 eV were about 1.2 eV off. The work and the dipole are unchecked. About a fifth of the library was added after this comparison: most of its magnets, ordered alloys and semimetals, every crystal of over 24 atoms, and those with Pr, Nd or a noble gas.", "properties": {"valence offset": {"bar": "missed, with a mean error in a change of 0.92 eV, against a bar of 0.35 and 1.76 for predicting no change", "least_change_taken_as_resolved": "0.95 eV"}, "conduction offset": {"bar": "missed, with a mean error in a change of 0.70 eV, against a bar of 0.35 and 1.42 for predicting no change", "least_change_taken_as_resolved": "0.95 eV"}}}, "known_limit": "Our DFT code often warns that a k-mesh, which is shifted off Γ, lacks the crystal's symmetry. For 107 bulk crystals with that warning, the HSE06 gaps were within 0.1 eV of VASP's. Its effect on the slabs is untested.", "warnings": ["Nothing tests how far the two crystals would react in time, or whether this interface could be grown. Other faces, endings or oxygen contents can give very different values."], "caution": "Some of these results are doubtful; see the notes after them.", "substrate": {"formula": "GeO2", "space_group": "P3_121", "lattice_lengths_A": [4.927, 4.927, 5.651], "face": "(10-11)", "cells_in_the_ending": 1, "outer_planes_before_relaxing": "O, GeO at 0.9 Å, GeO₂ at 1.3 Å, GeO at 1.8 Å", "on_the_relaxed_bare_face": "each element's outermost atom lies at a depth of 0.0 Å for O and 1.1 Å for Ge", "hse06_gap_eV": 5.43, "r2scan_rvv10_gap_without_spin_orbit_coupling_eV": 4.14, "spin_orbit_coupling_included": true, "bare_ionisation_energy_eV": 9.5, "bare_electron_affinity_eV": 4.06}, "film": {"formula": "Al2O3", "space_group": "R-3c", "lattice_lengths_A": [4.749, 4.749, 12.952], "face": "(01-12)", "cells_in_the_ending": 1, "outer_planes_before_relaxing": "O₂, Al₂ at 0.4 Å, O₂ at 1.1 Å, Al₂ at 1.8 Å", "on_the_relaxed_bare_face": "each element's outermost atom lies at a depth of 0.0 Å for O and 0.4 Å for Al", "note": "The lattice lengths are the unstrained crystal's, and the bare levels the strained film's.", "hse06_gap_eV": 8.2, "r2scan_rvv10_gap_without_spin_orbit_coupling_eV": 7.18, "spin_orbit_coupling_included": false, "bare_ionisation_energy_eV": 8.18, "bare_electron_affinity_eV": -0.02}, "fit": "3 cells of Al₂O₃(01-12) on 2 of GeO₂(10-11), with [01-1-1] along [1-210], in 69.8 Å² and 258 atoms; the film is strained by −0.6% and −3.7% in the plane and +1.8% along its normal", "values": {"valence_offset_eV": 0.6, "conduction_offset_eV": 3.37, "work_of_separation_J_per_m2": 1.9, "shortest_distance_across_A": 1.77, "interface_dipole_eV": -0.75, "alignment": "staggered (type II), with the lower conduction edge in GeO₂ and the higher valence edge in Al₂O₃"}, "standard_errors": {}, "definitions": {"valence_offset_eV": "The film's valence edge less the substrate's.", "conduction_offset_eV": "The film's conduction edge less the substrate's.", "work_of_separation_J_per_m2": "The energy to part the interface into two relaxed slabs, with the film still strained.", "shortest_distance_across_A": "The shortest distance between an atom of the substrate and one of the film.", "interface_dipole_eV": "How far joining raises the film's levels against the substrate's, from where a common vacuum level puts them."}, "search": ["the learned potential PET-MAD, with D3's dispersion, relaxed 32 placings, and has a work of separation of 2.33 J/m² for this one, against its own bare slabs", "GeO₂ ends, before relaxing and in one cell of its face, in O, GeO at 0.9 Å, GeO₂ at 1.3 Å, GeO at 1.8 Å", "Al₂O₃ ends, before relaxing and in one cell of its face, in O₂, Al₂ at 0.4 Å, O₂ at 1.1 Å, Al₂ at 1.8 Å"], "other_endings": [], "bonding": "shortest distance across 1.77 Å (Al–O, the film's atom first); contacts within 1.17 times their covalent radii and 0.7 Å of both atoms' shortest: Al–O 8.6 per nm² at 1.77–1.97 Å, O–Ge 4.3 per nm² at 1.78–1.81 Å", "structure": {"cell_A": [[4.927, 0.0, 0.0], [0.0, 14.162, 0.0], [0.0, 0.0, 50.4]], "symbols": "O O Ge O Ge O Ge O O O O Ge O Ge O Ge O O O O Ge O Ge O Ge O O O O Ge O Ge O Ge O O O O Ge O Ge O Ge O O O O Ge O Ge O Ge O O O O Ge O Ge O Ge O O O O Ge O Ge O Ge O O O O Ge O Ge O Ge O O O O Ge O Ge O Ge O O O O Ge O Ge O Ge O O O O Ge O Ge O Ge O O O O Al Al O O Al Al O O O O Al Al O O Al Al O O O O Al Al O O Al Al O O O O Al Al O O Al Al O O O O Al Al O O Al Al O O O O Al Al O O Al Al O O O O Al Al O O Al Al O O O O Al Al O O Al Al O O O O Al Al O O Al Al O O O O Al Al O O Al Al O O O O Al Al O O Al Al O O O O Al Al O O Al Al O O O O Al Al O O Al Al O O O O Al Al O O Al Al O O O O Al Al O O Al Al O O", "substrate_atoms": 108, "positions_from_the_learned_potential_A": [[1.52, 1.93, 6.82], [4.48, 4.03, 7.53], [3.96, 14.14, 8.92], [2.32, 5.78, 8.12], [0.6, 2.66, 7.97], [4.75, 6.81, 8.67], [3.93, 5.26, 8.57], [4.39, 1.62, 8.98], [1.4, 3.35, 9.46], [3.9, 4.8, 10.28], [1.8, 6.72, 10.87], [1.16, 2.75, 11.05], [2.0, 1.22, 11.35], [2.81, 5.28, 11.51], [4.5, 2.46, 11.74], [3.62, 1.0, 11.94], [1.73, 4.05, 12.08], [3.76, 5.78, 12.87], [3.76, 0.46, 13.58], [1.73, 2.19, 14.37], [3.56, 5.3, 14.54], [4.37, 3.77, 14.83], [2.73, 0.87, 14.93], [1.91, 5.05, 15.02], [1.1, 3.52, 15.31], [4.19, 6.62, 15.49], [3.76, 1.27, 16.27], [1.3, 3.04, 16.99], [4.19, 4.77, 17.77], [3.56, 0.79, 17.95], [1.91, 6.34, 18.24], [0.26, 3.44, 18.33], [1.91, 0.54, 18.43], [3.56, 6.09, 18.72], [4.19, 2.12, 18.89], [1.3, 3.85, 19.68], [3.76, 5.61, 20.39], [4.23, 0.21, 21.51], [1.18, 3.37, 21.35], [1.99, 1.84, 21.67], [2.75, 6.07, 21.73], [4.49, 3.08, 21.96], [3.6, 1.63, 22.3], [1.86, 4.66, 22.3], [3.86, 6.57, 23.0], [3.39, 1.36, 24.04], [2.7, 3.43, 26.05], [3.77, 6.01, 24.65], [4.66, 4.49, 24.59], [3.67, 2.04, 25.58], [2.09, 5.65, 24.9], [1.15, 4.29, 25.58], [2.73, 13.08, 25.73], [0.41, 2.51, 25.97], [3.99, 9.01, 6.82], [2.02, 11.11, 7.53], [1.49, 7.06, 8.92], [4.78, 12.87, 8.12], [3.07, 9.74, 7.97], [2.28, 13.89, 8.67], [1.46, 12.34, 8.57], [1.93, 8.7, 8.98], [3.87, 10.43, 9.46], [1.43, 11.88, 10.28], [4.27, 13.8, 10.87], [3.62, 9.83, 11.05], [4.47, 8.3, 11.35], [0.34, 12.36, 11.51], [2.04, 9.54, 11.74], [1.15, 8.08, 11.94], [4.19, 11.13, 12.08], [1.3, 12.86, 12.87], [1.3, 7.54, 13.58], [4.19, 9.28, 14.37], [1.1, 12.38, 14.54], [1.91, 10.85, 14.83], [0.26, 7.95, 14.93], [4.37, 12.13, 15.02], [3.56, 10.6, 15.31], [1.73, 13.71, 15.49], [1.3, 8.36, 16.27], [3.76, 10.12, 16.99], [1.73, 11.85, 17.77], [1.1, 7.87, 17.95], [4.37, 13.42, 18.24], [2.73, 10.52, 18.33], [4.37, 7.62, 18.43], [1.1, 13.17, 18.72], [1.73, 9.2, 18.89], [3.76, 10.93, 19.68], [1.3, 12.69, 20.39], [1.74, 7.26, 20.9], [3.54, 10.37, 21.31], [4.32, 8.83, 21.51], [0.31, 12.98, 21.82], [1.85, 10.12, 21.68], [1.07, 8.56, 21.85], [4.22, 11.64, 22.3], [1.23, 13.27, 23.29], [1.46, 7.78, 23.36], [4.81, 9.5, 24.47], [1.57, 12.34, 24.72], [2.43, 10.84, 24.34], [1.05, 8.29, 24.96], [0.19, 11.84, 25.74], [3.81, 10.59, 25.35], [4.9, 7.02, 25.7], [2.55, 8.36, 25.79], [0.81, 9.67, 43.58], [3.28, 10.55, 43.58], [1.65, 11.16, 43.17], [4.11, 9.06, 43.17], [2.7, 8.01, 42.63], [0.24, 7.49, 42.63], [1.32, 8.91, 41.84], [3.78, 6.58, 41.84], [2.03, 10.57, 41.4], [4.5, 9.65, 41.4], [3.71, 7.29, 40.1], [1.25, 8.2, 40.1], [4.45, 8.93, 39.73], [1.99, 11.29, 39.73], [0.6, 10.37, 38.99], [3.06, 9.85, 38.99], [4.13, 6.57, 38.25], [1.67, 8.93, 38.25], [4.87, 8.21, 37.91], [2.41, 7.29, 37.91], [1.59, 9.65, 36.54], [4.05, 10.57, 36.54], [2.33, 11.29, 36.2], [4.79, 8.93, 36.2], [3.4, 8.01, 35.46], [0.93, 7.49, 35.46], [2.01, 8.93, 34.72], [4.47, 6.57, 34.72], [2.74, 10.57, 34.37], [0.28, 9.65, 34.37], [4.4, 7.29, 33.01], [1.93, 8.21, 33.01], [0.2, 8.93, 32.66], [2.66, 11.29, 32.66], [1.27, 10.37, 31.92], [3.73, 9.85, 31.92], [4.81, 6.58, 31.16], [2.34, 8.94, 31.14], [0.61, 8.22, 30.8], [3.07, 7.28, 30.81], [2.27, 9.66, 29.45], [4.69, 10.59, 29.45], [2.99, 11.32, 29.16], [0.51, 8.94, 29.04], [4.02, 8.0, 28.3], [1.55, 7.44, 28.3], [2.58, 8.88, 27.52], [0.12, 6.55, 27.56], [3.49, 10.47, 27.1], [0.95, 9.67, 27.36], [0.81, 0.23, 43.58], [3.28, 1.11, 43.58], [1.65, 1.72, 43.17], [4.11, 13.78, 43.17], [2.7, 12.73, 42.63], [0.24, 12.21, 42.63], [1.32, 13.63, 41.84], [3.78, 11.31, 41.84], [2.03, 1.13, 41.4], [4.5, 0.21, 41.4], [3.71, 12.01, 40.1], [1.25, 12.93, 40.1], [4.45, 13.65, 39.73], [1.99, 1.85, 39.73], [0.6, 0.93, 38.99], [3.06, 0.41, 38.99], [4.13, 11.29, 38.25], [1.67, 13.65, 38.25], [4.87, 12.93, 37.91], [2.41, 12.01, 37.91], [1.59, 0.21, 36.54], [4.05, 1.13, 36.54], [2.33, 1.85, 36.2], [4.79, 13.65, 36.2], [3.4, 12.73, 35.46], [0.93, 12.21, 35.46], [2.01, 13.65, 34.72], [4.47, 11.29, 34.72], [2.74, 1.13, 34.37], [0.28, 0.21, 34.37], [4.4, 12.01, 33.01], [1.93, 12.93, 33.01], [0.2, 13.65, 32.66], [2.66, 1.85, 32.66], [1.27, 0.92, 31.95], [3.74, 0.41, 31.95], [4.82, 11.28, 31.16], [2.35, 13.65, 31.18], [0.62, 12.92, 30.81], [3.09, 12.01, 30.85], [2.32, 0.21, 29.53], [4.74, 1.11, 29.49], [3.03, 1.82, 29.21], [0.59, 13.64, 29.06], [4.07, 12.71, 28.28], [1.65, 12.18, 28.32], [2.66, 13.61, 27.41], [0.25, 11.28, 27.62], [3.55, 1.09, 27.1], [1.05, 0.23, 27.42], [0.81, 4.95, 43.58], [3.28, 5.83, 43.58], [1.65, 6.44, 43.17], [4.11, 4.34, 43.17], [2.7, 3.29, 42.63], [0.24, 2.77, 42.63], [1.32, 4.19, 41.84], [3.78, 1.86, 41.84], [2.03, 5.85, 41.4], [4.5, 4.93, 41.4], [3.71, 2.57, 40.1], [1.25, 3.48, 40.1], [4.45, 4.21, 39.73], [1.99, 6.57, 39.73], [0.6, 5.65, 38.99], [3.06, 5.13, 38.99], [4.13, 1.85, 38.25], [1.67, 4.21, 38.25], [4.87, 3.49, 37.91], [2.41, 2.57, 37.91], [1.59, 4.93, 36.54], [4.05, 5.85, 36.54], [2.33, 6.57, 36.2], [4.79, 4.21, 36.2], [3.4, 3.29, 35.46], [0.93, 2.77, 35.46], [2.01, 4.21, 34.72], [4.47, 1.85, 34.72], [2.74, 5.85, 34.37], [0.28, 4.93, 34.37], [4.4, 2.57, 33.01], [1.93, 3.49, 33.01], [0.2, 4.21, 32.66], [2.66, 6.57, 32.66], [1.27, 5.65, 31.94], [3.74, 5.13, 31.94], [4.82, 1.83, 31.2], [2.35, 4.22, 31.21], [0.62, 3.47, 30.87], [3.1, 2.57, 30.87], [2.26, 4.91, 29.51], [4.75, 5.83, 29.5], [2.98, 6.57, 29.07], [0.55, 4.2, 29.18], [4.14, 3.22, 28.41], [1.68, 2.76, 28.45], [2.76, 4.19, 27.79], [0.35, 1.79, 27.72], [3.46, 5.74, 27.41], [1.0, 4.9, 27.28]], "relaxed_positions_A": [[1.52, 1.93, 6.82], [4.48, 4.03, 7.53], [3.96, 14.14, 8.92], [2.32, 5.78, 8.12], [0.6, 2.66, 7.97], [4.75, 6.81, 8.67], [3.93, 5.26, 8.57], [4.39, 1.62, 8.98], [1.4, 3.35, 9.46], [3.9, 4.8, 10.28], [1.8, 6.72, 10.87], [1.16, 2.75, 11.05], [2.0, 1.22, 11.35], [2.81, 5.28, 11.51], [4.5, 2.46, 11.74], [3.62, 1.0, 11.94], [1.73, 4.05, 12.08], [3.76, 5.78, 12.87], [3.76, 0.46, 13.58], [1.73, 2.19, 14.37], [3.56, 5.3, 14.54], [4.37, 3.77, 14.83], [2.73, 0.87, 14.93], [1.91, 5.05, 15.02], [1.1, 3.52, 15.31], [4.19, 6.62, 15.49], [3.76, 1.27, 16.27], [1.3, 3.04, 16.99], [4.19, 4.77, 17.77], [3.56, 0.79, 17.95], [1.91, 6.34, 18.24], [0.26, 3.44, 18.33], [1.91, 0.54, 18.43], [3.56, 6.09, 18.72], [4.19, 2.12, 18.89], [1.3, 3.85, 19.68], [3.76, 5.61, 20.39], [4.23, 0.21, 21.48], [1.18, 3.37, 21.35], [1.99, 1.85, 21.67], [2.75, 6.08, 21.74], [4.49, 3.08, 21.94], [3.6, 1.62, 22.28], [1.87, 4.66, 22.3], [3.87, 6.58, 22.99], [3.41, 1.33, 24.02], [2.71, 3.43, 26.01], [3.78, 6.02, 24.65], [4.67, 4.51, 24.57], [3.67, 2.03, 25.56], [2.1, 5.66, 24.88], [1.15, 4.29, 25.56], [2.72, 13.1, 25.71], [0.41, 2.51, 25.94], [3.99, 9.01, 6.82], [2.02, 11.11, 7.53], [1.49, 7.06, 8.92], [4.78, 12.87, 8.12], [3.07, 9.74, 7.97], [2.28, 13.89, 8.67], [1.46, 12.34, 8.57], [1.93, 8.7, 8.98], [3.87, 10.43, 9.46], [1.43, 11.88, 10.28], [4.27, 13.8, 10.87], [3.62, 9.83, 11.05], [4.47, 8.3, 11.35], [0.34, 12.36, 11.51], [2.04, 9.54, 11.74], [1.15, 8.08, 11.94], [4.19, 11.13, 12.08], [1.3, 12.86, 12.87], [1.3, 7.54, 13.58], [4.19, 9.28, 14.37], [1.1, 12.38, 14.54], [1.91, 10.85, 14.83], [0.26, 7.95, 14.93], [4.37, 12.13, 15.02], [3.56, 10.6, 15.31], [1.73, 13.71, 15.49], [1.3, 8.36, 16.27], [3.76, 10.12, 16.99], [1.73, 11.85, 17.77], [1.1, 7.87, 17.95], [4.37, 13.42, 18.24], [2.73, 10.52, 18.33], [4.37, 7.62, 18.43], [1.1, 13.17, 18.72], [1.73, 9.2, 18.89], [3.76, 10.93, 19.68], [1.3, 12.69, 20.39], [1.72, 7.25, 20.9], [3.52, 10.37, 21.31], [4.32, 8.83, 21.49], [0.3, 12.98, 21.81], [1.84, 10.12, 21.66], [1.06, 8.55, 21.85], [4.2, 11.65, 22.3], [1.22, 13.27, 23.28], [1.48, 7.8, 23.36], [4.82, 9.5, 24.44], [1.57, 12.35, 24.72], [2.43, 10.84, 24.32], [1.06, 8.31, 24.96], [0.17, 11.83, 25.72], [3.8, 10.56, 25.34], [4.92, 7.04, 25.7], [2.58, 8.39, 25.76], [0.81, 9.66, 43.56], [3.28, 10.55, 43.56], [1.65, 11.16, 43.15], [4.11, 9.05, 43.15], [2.71, 8.0, 42.61], [0.24, 7.49, 42.61], [1.32, 8.91, 41.82], [3.79, 6.58, 41.82], [2.03, 10.57, 41.39], [4.5, 9.65, 41.39], [3.71, 7.29, 40.09], [1.25, 8.2, 40.09], [4.45, 8.93, 39.71], [1.99, 11.29, 39.71], [0.6, 10.37, 38.98], [3.06, 9.84, 38.98], [4.14, 6.56, 38.24], [1.67, 8.93, 38.24], [4.87, 8.21, 37.89], [2.41, 7.29, 37.89], [1.6, 9.64, 36.53], [4.06, 10.57, 36.53], [2.33, 11.29, 36.18], [4.79, 8.92, 36.18], [3.4, 8.01, 35.44], [0.94, 7.48, 35.44], [2.01, 8.92, 34.7], [4.48, 6.57, 34.7], [2.75, 10.57, 34.36], [0.28, 9.65, 34.35], [4.4, 7.28, 32.99], [1.93, 8.21, 32.99], [0.2, 8.93, 32.64], [2.67, 11.28, 32.65], [1.28, 10.37, 31.89], [3.74, 9.84, 31.9], [4.82, 6.57, 31.15], [2.35, 8.93, 31.12], [0.62, 8.21, 30.78], [3.08, 7.28, 30.79], [2.28, 9.66, 29.42], [4.7, 10.58, 29.43], [3.0, 11.32, 29.14], [0.51, 8.93, 29.03], [4.03, 8.0, 28.29], [1.57, 7.44, 28.28], [2.59, 8.88, 27.52], [0.13, 6.55, 27.56], [3.49, 10.46, 27.09], [0.95, 9.66, 27.32], [0.81, 0.22, 43.56], [3.28, 1.1, 43.56], [1.65, 1.72, 43.15], [4.11, 13.78, 43.15], [2.71, 12.72, 42.61], [0.24, 12.21, 42.61], [1.32, 13.63, 41.82], [3.79, 11.3, 41.82], [2.03, 1.12, 41.39], [4.5, 0.2, 41.39], [3.71, 12.01, 40.09], [1.25, 12.92, 40.09], [4.45, 13.65, 39.71], [1.99, 1.84, 39.71], [0.6, 0.93, 38.98], [3.06, 0.4, 38.98], [4.14, 11.28, 38.24], [1.67, 13.65, 38.24], [4.87, 12.93, 37.89], [2.41, 12.01, 37.89], [1.6, 0.2, 36.53], [4.06, 1.13, 36.53], [2.33, 1.85, 36.18], [4.79, 13.64, 36.18], [3.4, 12.73, 35.44], [0.94, 12.2, 35.44], [2.01, 13.64, 34.7], [4.48, 11.29, 34.7], [2.75, 1.12, 34.36], [0.28, 0.2, 34.35], [4.4, 12.0, 32.99], [1.93, 12.93, 32.99], [0.2, 13.65, 32.64], [2.67, 1.84, 32.65], [1.28, 0.92, 31.92], [3.75, 0.4, 31.92], [4.82, 11.28, 31.15], [2.35, 13.65, 31.17], [0.63, 12.92, 30.78], [3.09, 12.01, 30.82], [2.32, 0.2, 29.5], [4.74, 1.11, 29.47], [3.04, 1.81, 29.19], [0.59, 13.64, 29.04], [4.08, 12.7, 28.26], [1.66, 12.17, 28.29], [2.67, 13.61, 27.4], [0.25, 11.28, 27.61], [3.55, 1.09, 27.08], [1.05, 0.22, 27.39], [0.81, 4.94, 43.56], [3.28, 5.83, 43.56], [1.65, 6.44, 43.15], [4.11, 4.33, 43.15], [2.71, 3.28, 42.61], [0.24, 2.77, 42.61], [1.32, 4.19, 41.82], [3.79, 1.86, 41.82], [2.03, 5.84, 41.39], [4.5, 4.93, 41.39], [3.71, 2.57, 40.09], [1.25, 3.48, 40.09], [4.45, 4.21, 39.71], [1.99, 6.57, 39.71], [0.6, 5.65, 38.98], [3.06, 5.12, 38.98], [4.14, 1.84, 38.24], [1.67, 4.21, 38.24], [4.87, 3.49, 37.89], [2.41, 2.56, 37.89], [1.6, 4.92, 36.53], [4.06, 5.85, 36.53], [2.33, 6.57, 36.18], [4.79, 4.2, 36.18], [3.4, 3.29, 35.44], [0.94, 2.76, 35.44], [2.01, 4.2, 34.7], [4.48, 1.85, 34.7], [2.75, 5.85, 34.36], [0.28, 4.93, 34.35], [4.4, 2.56, 32.99], [1.93, 3.49, 32.99], [0.2, 4.21, 32.64], [2.67, 6.56, 32.65], [1.28, 5.65, 31.91], [3.74, 5.13, 31.91], [4.83, 1.83, 31.19], [2.36, 4.21, 31.2], [0.63, 3.47, 30.84], [3.1, 2.57, 30.85], [2.28, 4.91, 29.49], [4.76, 5.83, 29.47], [3.0, 6.56, 29.06], [0.56, 4.19, 29.16], [4.15, 3.22, 28.39], [1.7, 2.76, 28.42], [2.77, 4.19, 27.77], [0.36, 1.79, 27.7], [3.47, 5.74, 27.37], [1.02, 4.9, 27.26]], "largest_force_eV_per_A": 0.047}, "notes_on_the_results": {"warnings": ["Alone, the slab of GeO₂ has states deep in its gap, as a face that isn't fully reconstructed does. Its bare levels, the dipole and the work may therefore be far from a real surface's, and so may the line-up where the crystals hardly bond.", "The joined cell has rearranged, moving an atom of O in GeO₂ by 1.8 Å, and another search could end elsewhere.", "The crystals have begun to react or mix, and the values include that. These atoms have lost at least half of their shortest bonds to their own crystal, and are bonded to the other: 1 O of GeO₂ (from Ge to Al).", "Alone, the slab of GeO₂ has rearranged, moving an atom of O by 2.0 Å. Its bare levels are that slab's, and the work is measured against it.", "The method joins the film to the table's slab again only where under 0.5 J/m² of work is left, so this joined cell is the search's own, and may not be the lowest. A lower one would have a higher work, and could have another line-up and dipole.", "The comparison with measurements had each search's own bare slabs and joined cell, so it doesn't test a work that is found this way."]}, "run_times": ["structure search with the learned potential PET-MAD and D3 (258 atoms): 1,006 s on 16 vCPUs (AMD EPYC).", "r²SCAN+rVV10 potentials and edges of a bulk crystal in our DFT code, 2 runs (9 to 10 atoms): 4 to 8 s each on 16 vCPUs (AMD EPYC).", "HSE06 band edges of a bulk crystal in our DFT code, 2 runs (9 to 10 atoms): 9 to 20 s each on 16 vCPUs (AMD EPYC, Intel Xeon).", "r²SCAN+rVV10 relaxation of a slab in our DFT code, 3 runs (108 to 258 atoms): 107 to 913 s each on 16 vCPUs (AMD EPYC).", "r²SCAN+rVV10 single point of a slab in our DFT code, 3 runs (108 to 258 atoms): 48 to 300 s each on 16 vCPUs (AMD EPYC).", "r²SCAN+rVV10 single point of the table's slab in our DFT code (108 atoms): 56 s on 16 vCPUs (AMD EPYC).", "HSE06 band edges of GeO₂, at listed points and over the zone, in our DFT code (9 atoms): 12 s on 16 vCPUs (Intel Xeon).", "HSE06 band edges of Al₂O₃, at listed points and over the zone, in our DFT code (10 atoms): 9 s on 16 vCPUs (AMD EPYC)."]}